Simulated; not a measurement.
{"formula": "Lu6Si4O17", "space_group": "P2/c", "property": "infrared spectrum", "method": {"name": "r²SCAN, from the harmonic vibrations at Γ and the Born charges", "program": "dft", "known_error": "In our tests of r²SCAN on 200 measured infrared and Raman lines of 41 crystals, half of the frequencies were within 1.6% and nine in ten within 7%, soft ones worst, but no intensity was compared with a measurement."}, "notes": ["By symmetry, the optical modes are 40Ag + 41Bg, seen in Raman spectra alone; and 39Au + 39Bu, seen in infrared spectra alone.", "Only a few kinds of bond are examined in naming a mode's motion, so it may also stretch others.", "The lines are at their harmonic, transverse frequencies. Stability away from Γ wasn't calculated. Intensities are areas, averaged over directions and for a mole of the formula as it's written. A relative one has the largest as 100, and is null where symmetry forbids the line. Brackets give the direction of the field that is absorbed. Only the main shares of the kinetic energy are given.", "The remaining notes are on the crystal's structure and ground state.", "The gap in r²SCAN is typically 20 to 30% too narrow, by our tests."], "caution": "Some of these results are doubtful; see the notes after them.", "structure": {"cell": {"a": 10.612, "b": 6.734, "c": 10.361, "beta": 112.04}, "sites": [["Lu", "4g", 0.0745, 0.1557, 0.4277], ["Lu", "4g", 0.3264, 0.4013, 0.6989], ["Lu", "4g", 0.4531, 0.2526, 0.0339], ["Si", "4g", 0.1139, 0.3664, 0.8952], ["Si", "4g", 0.2773, 0.0793, 0.2356], ["O", "2e", 0, 0.5466, 0.25], ["O", "4g", 0.0565, 0.1696, 0.9455], ["O", "4g", 0.1335, 0.1427, 0.2477], ["O", "4g", 0.1432, 0.4524, 0.5066], ["O", "4g", 0.2531, 0.3296, 0.8692], ["O", "4g", 0.2565, 0.0983, 0.6227], ["O", "4g", 0.3478, 0.2709, 0.1909], ["O", "4g", 0.3902, 0.0186, 0.3875], ["O", "4g", 0.4813, 0.4162, 0.61]], "relaxed_in": "r²SCAN", "starting_structure": "a guess, made by putting other elements into another crystal's structure, and relaxing or resizing it with learned potentials"}, "values": {"infrared_active_lines": 78, "strongest_line_cm-1": 914, "its_intensity_km_per_mol": 1792, "total_intensity_km_per_mol": 20904, "highest_polar_longitudinal_frequency_cm-1": 1063, "lines": [{"frequency_cm-1": 54, "symmetry": "Bu (⊥ b)", "relative_intensity": 0, "raman_active": false, "kinetic_energy": "Lu 81%"}, {"frequency_cm-1": 64, "symmetry": "Bg", "relative_intensity": null, "raman_active": true, "kinetic_energy": "Lu 85%"}, {"frequency_cm-1": 69, "symmetry": "Ag", "relative_intensity": null, "raman_active": true, "kinetic_energy": "Lu 83%"}, {"frequency_cm-1": 70, "symmetry": "Au (∥ b)", "relative_intensity": 0, "raman_active": false, "kinetic_energy": "Lu 86%"}, {"frequency_cm-1": 76, "symmetry": "Bg", "relative_intensity": null, "raman_active": true, "kinetic_energy": "Lu 87%"}, {"frequency_cm-1": 76, "symmetry": "Ag", "relative_intensity": null, "raman_active": true, "kinetic_energy": "Lu 71%, O 25%"}, {"frequency_cm-1": 80, "symmetry": "Bu (⊥ b)", "relative_intensity": 0, "raman_active": false, "kinetic_energy": "Lu 89%"}, {"frequency_cm-1": 85, "symmetry": "Bg", "relative_intensity": null, "raman_active": true, "kinetic_energy": "Lu 90%"}, {"frequency_cm-1": 86, "symmetry": "Au (∥ b)", "relative_intensity": 0, "raman_active": false, "kinetic_energy": "Lu 91%"}, {"frequency_cm-1": 87, "symmetry": "Ag", "relative_intensity": null, "raman_active": true, "kinetic_energy": "Lu 90%"}, {"frequency_cm-1": 87, "symmetry": "Bu (⊥ b)", "relative_intensity": 0, "raman_active": false, "kinetic_energy": "Lu 90%"}, {"frequency_cm-1": 94, "symmetry": "Bu (⊥ b)", "relative_intensity": 0, "raman_active": false, "kinetic_energy": "Lu 88%"}, {"frequency_cm-1": 96, "symmetry": "Bg", "relative_intensity": null, "raman_active": true, "kinetic_energy": "Lu 89%"}, {"frequency_cm-1": 98, "symmetry": "Au (∥ b)", "relative_intensity": 0, "raman_active": false, "kinetic_energy": "Lu 89%"}, {"frequency_cm-1": 109, "symmetry": "Au (∥ b)", "relative_intensity": 0, "raman_active": false, "kinetic_energy": "Lu 90%"}, {"frequency_cm-1": 109, "symmetry": "Bg", "relative_intensity": null, "raman_active": true, "kinetic_energy": "Lu 87%"}, {"frequency_cm-1": 111, "symmetry": "Ag", "relative_intensity": null, "raman_active": true, "kinetic_energy": "Lu 88%"}, {"frequency_cm-1": 115, "symmetry": "Au (∥ b)", "relative_intensity": 0, "raman_active": false, "kinetic_energy": "Lu 95%"}, {"frequency_cm-1": 119, "symmetry": "Bu (⊥ b)", "relative_intensity": 0, "raman_active": false, "kinetic_energy": "Lu 78%, O 20%"}, {"frequency_cm-1": 124, "symmetry": "Bg", "relative_intensity": null, "raman_active": true, "kinetic_energy": "Lu 84%"}, {"frequency_cm-1": 126, "symmetry": "Bg", "relative_intensity": null, "raman_active": true, "kinetic_energy": "Lu 86%"}, {"frequency_cm-1": 130, "symmetry": "Ag", "relative_intensity": null, "raman_active": true, "kinetic_energy": "Lu 61%, O 31%"}, {"frequency_cm-1": 132, "symmetry": "Bu (⊥ b)", "relative_intensity": 2, "raman_active": false, "kinetic_energy": "Lu 77%, O 18%"}, {"frequency_cm-1": 137, "symmetry": "Au (∥ b)", "relative_intensity": 2, "raman_active": false, "kinetic_energy": "Lu 61%, O 33%"}, {"frequency_cm-1": 137, "symmetry": "Ag", "relative_intensity": null, "raman_active": true, "kinetic_energy": "Lu 81%"}, {"frequency_cm-1": 140, "symmetry": "Ag", "relative_intensity": null, "raman_active": true, "kinetic_energy": "Lu 77%, O 17%"}, {"frequency_cm-1": 147, "symmetry": "Au (∥ b)", "relative_intensity": 0, "raman_active": false, "kinetic_energy": "Lu 76%, O 21%"}, {"frequency_cm-1": 149, "symmetry": "Bg", "relative_intensity": null, "raman_active": true, "kinetic_energy": "O 71%, Lu 16%"}, {"frequency_cm-1": 149, "symmetry": "Ag", "relative_intensity": null, "raman_active": true, "kinetic_energy": "Lu 90%"}, {"frequency_cm-1": 154, "symmetry": "Bg", "relative_intensity": null, "raman_active": true, "kinetic_energy": "Lu 80%, O 16%"}, {"frequency_cm-1": 155, "symmetry": "Bu (⊥ b)", "relative_intensity": 2, "raman_active": false, "kinetic_energy": "Lu 57%, O 32%"}, {"frequency_cm-1": 159, "symmetry": "Bu (⊥ b)", "relative_intensity": 10, "raman_active": false, "kinetic_energy": "O 76%, Lu 15%"}, {"frequency_cm-1": 165, "symmetry": "Ag", "relative_intensity": null, "raman_active": true, "kinetic_energy": "Lu 76%, O 24%"}, {"frequency_cm-1": 173, "symmetry": "Au (∥ b)", "relative_intensity": 0, "raman_active": false, "kinetic_energy": "Lu 56%, O 36%"}, {"frequency_cm-1": 176, "symmetry": "Bg", "relative_intensity": null, "raman_active": true, "kinetic_energy": "Lu 71%, O 20%"}, {"frequency_cm-1": 177, "symmetry": "Bg", "relative_intensity": null, "raman_active": true, "kinetic_energy": "O 67%, Lu 21%"}, {"frequency_cm-1": 182, "symmetry": "Au (∥ b)", "relative_intensity": 3, "raman_active": false, "kinetic_energy": "Lu 52%, O 45%"}, {"frequency_cm-1": 183, "symmetry": "Bu (⊥ b)", "relative_intensity": 17, "raman_active": false, "kinetic_energy": "O 68%, Lu 21%"}, {"frequency_cm-1": 184, "symmetry": "Bu (⊥ b)", "relative_intensity": 11, "raman_active": false, "kinetic_energy": "O 49%, Lu 41%"}, {"frequency_cm-1": 184, "symmetry": "Ag", "relative_intensity": null, "raman_active": true, "kinetic_energy": "Lu 86%"}, {"frequency_cm-1": 190, "symmetry": "Bg", "relative_intensity": null, "raman_active": true, "kinetic_energy": "O 80%"}, {"frequency_cm-1": 193, "symmetry": "Ag", "relative_intensity": null, "raman_active": true, "kinetic_energy": "O 78%"}, {"frequency_cm-1": 194, "symmetry": "Au (∥ b)", "relative_intensity": 8, "raman_active": false, "kinetic_energy": "O 75%"}, {"frequency_cm-1": 205, "symmetry": "Ag", "relative_intensity": null, "raman_active": true, "kinetic_energy": "O 83%", "motion": "bends Si₂O₇ groups"}, {"frequency_cm-1": 212, "symmetry": "Au (∥ b)", "relative_intensity": 9, "raman_active": false, "kinetic_energy": "O 56%, Lu 34%"}, {"frequency_cm-1": 217, "symmetry": "Bg", "relative_intensity": null, "raman_active": true, "kinetic_energy": "O 82%, Lu 16%"}, {"frequency_cm-1": 219, "symmetry": "Bg", "relative_intensity": null, "raman_active": true, "kinetic_energy": "O 86%"}, {"frequency_cm-1": 219, "symmetry": "Bu (⊥ b)", "relative_intensity": 5, "raman_active": false, "kinetic_energy": "O 84%"}, {"frequency_cm-1": 222, "symmetry": "Bu (⊥ b)", "relative_intensity": 18, "raman_active": false, "kinetic_energy": "O 69%, Si 19%"}, {"frequency_cm-1": 230, "symmetry": "Ag", "relative_intensity": null, "raman_active": true, "kinetic_energy": "O 73%"}, {"frequency_cm-1": 231, "symmetry": "Au (∥ b)", "relative_intensity": 10, "raman_active": false, "kinetic_energy": "O 79%"}, {"frequency_cm-1": 232, "symmetry": "Bu (⊥ b)", "relative_intensity": 23, "raman_active": false, "kinetic_energy": "O 74%, Lu 16%"}, {"frequency_cm-1": 238, "symmetry": "Bg", "relative_intensity": null, "raman_active": true, "kinetic_energy": "O 62%, Si 23%", "motion": "shifts Si₂O₇ groups"}, {"frequency_cm-1": 239, "symmetry": "Au (∥ b)", "relative_intensity": 2, "raman_active": false, "kinetic_energy": "O 87%"}, {"frequency_cm-1": 240, "symmetry": "Ag", "relative_intensity": null, "raman_active": true, "kinetic_energy": "O 85%"}, {"frequency_cm-1": 249, "symmetry": "Au (∥ b)", "relative_intensity": 23, "raman_active": false, "kinetic_energy": "O 68%, Si 18%"}, {"frequency_cm-1": 251, "symmetry": "Bu (⊥ b)", "relative_intensity": 28, "raman_active": false, "kinetic_energy": "O 67%, Lu 19%"}, {"frequency_cm-1": 261, "symmetry": "Au (∥ b)", "relative_intensity": 3, "raman_active": false, "kinetic_energy": "O 71%, Si 19%"}, {"frequency_cm-1": 264, "symmetry": "Ag", "relative_intensity": null, "raman_active": true, "kinetic_energy": "O 74%, Si 15%"}, {"frequency_cm-1": 264, "symmetry": "Bu (⊥ b)", "relative_intensity": 8, "raman_active": false, "kinetic_energy": "O 80%", "motion": "stretches Lu–O"}, {"frequency_cm-1": 264, "symmetry": "Bg", "relative_intensity": null, "raman_active": true, "kinetic_energy": "O 74%, Si 16%"}, {"frequency_cm-1": 267, "symmetry": "Bg", "relative_intensity": null, "raman_active": true, "kinetic_energy": "O 69%, Si 24%"}, {"frequency_cm-1": 283, "symmetry": "Ag", "relative_intensity": null, "raman_active": true, "kinetic_energy": "O 72%, Si 17%"}, {"frequency_cm-1": 287, "symmetry": "Bu (⊥ b)", "relative_intensity": 0, "raman_active": false, "kinetic_energy": "O 87%", "motion": "stretches Lu–O"}, {"frequency_cm-1": 303, "symmetry": "Bu (⊥ b)", "relative_intensity": 33, "raman_active": false, "kinetic_energy": "O 77%", "motion": "stretches Lu–O"}, {"frequency_cm-1": 307, "symmetry": "Bg", "relative_intensity": null, "raman_active": true, "kinetic_energy": "O 76%", "motion": "stretches Lu–O"}, {"frequency_cm-1": 309, "symmetry": "Au (∥ b)", "relative_intensity": 4, "raman_active": false, "kinetic_energy": "O 78%", "motion": "stretches Lu–O"}, {"frequency_cm-1": 319, "symmetry": "Ag", "relative_intensity": null, "raman_active": true, "kinetic_energy": "O 68%, Si 20%", "motion": "stretches Lu–O"}, {"frequency_cm-1": 322, "symmetry": "Bu (⊥ b)", "relative_intensity": 9, "raman_active": false, "kinetic_energy": "O 81%", "motion": "stretches Lu–O"}, {"frequency_cm-1": 331, "symmetry": "Au (∥ b)", "relative_intensity": 8, "raman_active": false, "kinetic_energy": "O 80%", "motion": "stretches Lu–O"}, {"frequency_cm-1": 333, "symmetry": "Ag", "relative_intensity": null, "raman_active": true, "kinetic_energy": "O 77%, Si 18%", "motion": "stretches Lu–O"}, {"frequency_cm-1": 342, "symmetry": "Au (∥ b)", "relative_intensity": 22, "raman_active": false, "kinetic_energy": "O 75%, Si 15%", "motion": "stretches Lu–O"}, {"frequency_cm-1": 343, "symmetry": "Bg", "relative_intensity": null, "raman_active": true, "kinetic_energy": "O 96%", "motion": "stretches Lu–O"}, {"frequency_cm-1": 345, "symmetry": "Au (∥ b)", "relative_intensity": 16, "raman_active": false, "kinetic_energy": "O 91%", "motion": "stretches Lu–O"}, {"frequency_cm-1": 346, "symmetry": "Bg", "relative_intensity": null, "raman_active": true, "kinetic_energy": "O 84%", "motion": "stretches Lu–O"}, {"frequency_cm-1": 349, "symmetry": "Bu (⊥ b)", "relative_intensity": 17, "raman_active": false, "kinetic_energy": "O 82%", "motion": "stretches Lu–O"}, {"frequency_cm-1": 356, "symmetry": "Ag", "relative_intensity": null, "raman_active": true, "kinetic_energy": "O 77%, Si 18%", "motion": "stretches Lu–O"}, {"frequency_cm-1": 361, "symmetry": "Bg", "relative_intensity": null, "raman_active": true, "kinetic_energy": "O 81%, Si 16%", "motion": "stretches Lu–O"}, {"frequency_cm-1": 362, "symmetry": "Ag", "relative_intensity": null, "raman_active": true, "kinetic_energy": "O 94%", "motion": "stretches Lu–O"}, {"frequency_cm-1": 363, "symmetry": "Au (∥ b)", "relative_intensity": 6, "raman_active": false, "kinetic_energy": "O 94%", "motion": "bends Si₂O₇ groups"}, {"frequency_cm-1": 363, "symmetry": "Bu (⊥ b)", "relative_intensity": 4, "raman_active": false, "kinetic_energy": "O 84%", "motion": "bends Si₂O₇ groups"}, {"frequency_cm-1": 364, "symmetry": "Bg", "relative_intensity": null, "raman_active": true, "kinetic_energy": "O 71%, Si 25%"}, {"frequency_cm-1": 375, "symmetry": "Ag", "relative_intensity": null, "raman_active": true, "kinetic_energy": "O 94%", "motion": "bends Si₂O₇ groups"}, {"frequency_cm-1": 396, "symmetry": "Bg", "relative_intensity": null, "raman_active": true, "kinetic_energy": "O 91%", "motion": "stretches Lu–O"}, {"frequency_cm-1": 398, "symmetry": "Bu (⊥ b)", "relative_intensity": 29, "raman_active": false, "kinetic_energy": "O 87%", "motion": "stretches Lu–O"}, {"frequency_cm-1": 402, "symmetry": "Bg", "relative_intensity": null, "raman_active": true, "kinetic_energy": "O 86%", "motion": "bends SiO₄ groups"}, {"frequency_cm-1": 404, "symmetry": "Ag", "relative_intensity": null, "raman_active": true, "kinetic_energy": "O 93%", "motion": "stretches Lu–O"}, {"frequency_cm-1": 408, "symmetry": "Bu (⊥ b)", "relative_intensity": 0, "raman_active": false, "kinetic_energy": "O 82%, Si 16%", "motion": "bends SiO₄ groups"}, {"frequency_cm-1": 414, "symmetry": "Ag", "relative_intensity": null, "raman_active": true, "kinetic_energy": "O 87%", "motion": "stretches Lu–O"}, {"frequency_cm-1": 419, "symmetry": "Au (∥ b)", "relative_intensity": 4, "raman_active": false, "kinetic_energy": "O 85%", "motion": "bends SiO₄ groups"}, {"frequency_cm-1": 421, "symmetry": "Au (∥ b)", "relative_intensity": 0, "raman_active": false, "kinetic_energy": "O 97%", "motion": "stretches Lu–O"}, {"frequency_cm-1": 423, "symmetry": "Bu (⊥ b)", "relative_intensity": 1, "raman_active": false, "kinetic_energy": "O 95%", "motion": "stretches Lu–O"}, {"frequency_cm-1": 427, "symmetry": "Ag", "relative_intensity": null, "raman_active": true, "kinetic_energy": "O 97%", "motion": "stretches Lu–O"}, {"frequency_cm-1": 435, "symmetry": "Au (∥ b)", "relative_intensity": 6, "raman_active": false, "kinetic_energy": "O 87%", "motion": "bends Si₂O₇ groups"}, {"frequency_cm-1": 445, "symmetry": "Bg", "relative_intensity": null, "raman_active": true, "kinetic_energy": "O 90%", "motion": "bends SiO₄ groups"}, {"frequency_cm-1": 449, "symmetry": "Au (∥ b)", "relative_intensity": 0, "raman_active": false, "kinetic_energy": "O 93%", "motion": "stretches Lu–O"}, {"frequency_cm-1": 452, "symmetry": "Ag", "relative_intensity": null, "raman_active": true, "kinetic_energy": "O 85%", "motion": "bends Si₂O₇ groups"}, {"frequency_cm-1": 455, "symmetry": "Bg", "relative_intensity": null, "raman_active": true, "kinetic_energy": "O 94%", "motion": "bends Si₂O₇ groups"}, {"frequency_cm-1": 461, "symmetry": "Bu (⊥ b)", "relative_intensity": 6, "raman_active": false, "kinetic_energy": "O 66%, Si 31%", "motion": "bends Si₂O₇ groups"}, {"frequency_cm-1": 470, "symmetry": "Au (∥ b)", "relative_intensity": 0, "raman_active": false, "kinetic_energy": "O 82%, Si 16%", "motion": "stretches Lu–O"}, {"frequency_cm-1": 472, "symmetry": "Bg", "relative_intensity": null, "raman_active": true, "kinetic_energy": "O 68%, Si 29%", "motion": "bends Si₂O₇ groups"}, {"frequency_cm-1": 482, "symmetry": "Ag", "relative_intensity": null, "raman_active": true, "kinetic_energy": "O 89%", "motion": "bends Si₂O₇ groups"}, {"frequency_cm-1": 500, "symmetry": "Bu (⊥ b)", "relative_intensity": 30, "raman_active": false, "kinetic_energy": "O 81%, Si 18%", "motion": "stretches Lu–O"}, {"frequency_cm-1": 502, "symmetry": "Au (∥ b)", "relative_intensity": 0, "raman_active": false, "kinetic_energy": "O 70%, Si 29%", "motion": "bends Si₂O₇ groups"}, {"frequency_cm-1": 510, "symmetry": "Ag", "relative_intensity": null, "raman_active": true, "kinetic_energy": "O 76%, Si 23%", "motion": "bends Si₂O₇ groups"}, {"frequency_cm-1": 511, "symmetry": "Bu (⊥ b)", "relative_intensity": 63, "raman_active": false, "kinetic_energy": "O 71%, Si 28%", "motion": "stretches Lu–O"}, {"frequency_cm-1": 517, "symmetry": "Bg", "relative_intensity": null, "raman_active": true, "kinetic_energy": "O 73%, Si 25%", "motion": "bends SiO₄ groups"}, {"frequency_cm-1": 522, "symmetry": "Bu (⊥ b)", "relative_intensity": 6, "raman_active": false, "kinetic_energy": "O 84%, Si 15%", "motion": "bends SiO₄ groups"}, {"frequency_cm-1": 528, "symmetry": "Au (∥ b)", "relative_intensity": 8, "raman_active": false, "kinetic_energy": "O 76%, Si 24%", "motion": "stretches Lu–O"}, {"frequency_cm-1": 532, "symmetry": "Ag", "relative_intensity": null, "raman_active": true, "kinetic_energy": "O 75%, Si 24%", "motion": "bends Si₂O₇ groups"}, {"frequency_cm-1": 533, "symmetry": "Bu (⊥ b)", "relative_intensity": 15, "raman_active": false, "kinetic_energy": "O 78%, Si 21%", "motion": "stretches Lu–O"}, {"frequency_cm-1": 534, "symmetry": "Ag", "relative_intensity": null, "raman_active": true, "kinetic_energy": "O 75%, Si 24%", "motion": "bends SiO₄ groups"}, {"frequency_cm-1": 535, "symmetry": "Bg", "relative_intensity": null, "raman_active": true, "kinetic_energy": "O 79%, Si 20%", "motion": "stretches Lu–O"}, {"frequency_cm-1": 539, "symmetry": "Au (∥ b)", "relative_intensity": 14, "raman_active": false, "kinetic_energy": "O 77%, Si 22%", "motion": "bends SiO₄ groups"}, {"frequency_cm-1": 546, "symmetry": "Bg", "relative_intensity": null, "raman_active": true, "kinetic_energy": "O 77%, Si 22%", "motion": "bends Si₂O₇ groups"}, {"frequency_cm-1": 550, "symmetry": "Au (∥ b)", "relative_intensity": 0, "raman_active": false, "kinetic_energy": "O 79%, Si 19%", "motion": "bends SiO₄ groups"}, {"frequency_cm-1": 553, "symmetry": "Bu (⊥ b)", "relative_intensity": 19, "raman_active": false, "kinetic_energy": "O 90%", "motion": "stretches Lu–O"}, {"frequency_cm-1": 555, "symmetry": "Ag", "relative_intensity": null, "raman_active": true, "kinetic_energy": "O 80%, Si 18%", "motion": "bends SiO₄ groups"}, {"frequency_cm-1": 555, "symmetry": "Bg", "relative_intensity": null, "raman_active": true, "kinetic_energy": "O 81%, Si 18%", "motion": "bends SiO₄ groups"}, {"frequency_cm-1": 557, "symmetry": "Ag", "relative_intensity": null, "raman_active": true, "kinetic_energy": "O 82%, Si 17%", "motion": "bends SiO₄ groups"}, {"frequency_cm-1": 562, "symmetry": "Bu (⊥ b)", "relative_intensity": 3, "raman_active": false, "kinetic_energy": "O 83%, Si 16%", "motion": "stretches Lu–O"}, {"frequency_cm-1": 575, "symmetry": "Bg", "relative_intensity": null, "raman_active": true, "kinetic_energy": "O 88%", "motion": "stretches Lu–O"}, {"frequency_cm-1": 581, "symmetry": "Au (∥ b)", "relative_intensity": 10, "raman_active": false, "kinetic_energy": "O 87%", "motion": "bends SiO₄ groups"}, {"frequency_cm-1": 587, "symmetry": "Bu (⊥ b)", "relative_intensity": 40, "raman_active": false, "kinetic_energy": "O 87%", "motion": "stretches Lu–O"}, {"frequency_cm-1": 596, "symmetry": "Bg", "relative_intensity": null, "raman_active": true, "kinetic_energy": "O 92%", "motion": "stretches Lu–O"}, {"frequency_cm-1": 598, "symmetry": "Au (∥ b)", "relative_intensity": 3, "raman_active": false, "kinetic_energy": "O 94%", "motion": "stretches Lu–O"}, {"frequency_cm-1": 617, "symmetry": "Ag", "relative_intensity": null, "raman_active": true, "kinetic_energy": "O 96%", "motion": "stretches Lu–O"}, {"frequency_cm-1": 691, "symmetry": "Ag", "relative_intensity": null, "raman_active": true, "kinetic_energy": "Si 51%, O 49%", "motion": "stretches Si–O symmetrically"}, {"frequency_cm-1": 702, "symmetry": "Au (∥ b)", "relative_intensity": 16, "raman_active": false, "kinetic_energy": "O 53%, Si 46%", "motion": "stretches Si–O symmetrically"}, {"frequency_cm-1": 863, "symmetry": "Bu (⊥ b)", "relative_intensity": 10, "raman_active": false, "kinetic_energy": "O 90%", "motion": "stretches Si–O"}, {"frequency_cm-1": 869, "symmetry": "Bg", "relative_intensity": null, "raman_active": true, "kinetic_energy": "O 93%", "motion": "stretches Si–O"}, {"frequency_cm-1": 870, "symmetry": "Bu (⊥ b)", "relative_intensity": 43, "raman_active": false, "kinetic_energy": "O 86%", "motion": "stretches Si–O"}, {"frequency_cm-1": 872, "symmetry": "Au (∥ b)", "relative_intensity": 7, "raman_active": false, "kinetic_energy": "O 96%", "motion": "stretches Si–O symmetrically"}, {"frequency_cm-1": 873, "symmetry": "Bu (⊥ b)", "relative_intensity": 43, "raman_active": false, "kinetic_energy": "O 67%, Si 33%", "motion": "stretches Si–O antisymmetrically"}, {"frequency_cm-1": 875, "symmetry": "Bg", "relative_intensity": null, "raman_active": true, "kinetic_energy": "O 81%, Si 19%", "motion": "stretches Si–O"}, {"frequency_cm-1": 878, "symmetry": "Ag", "relative_intensity": null, "raman_active": true, "kinetic_energy": "O 95%", "motion": "stretches Si–O"}, {"frequency_cm-1": 888, "symmetry": "Au (∥ b)", "relative_intensity": 40, "raman_active": false, "kinetic_energy": "O 64%, Si 36%", "motion": "stretches Si–O antisymmetrically"}, {"frequency_cm-1": 890, "symmetry": "Bg", "relative_intensity": null, "raman_active": true, "kinetic_energy": "O 65%, Si 35%", "motion": "stretches Si–O antisymmetrically"}, {"frequency_cm-1": 895, "symmetry": "Ag", "relative_intensity": null, "raman_active": true, "kinetic_energy": "O 61%, Si 39%", "motion": "stretches Si–O antisymmetrically"}, {"frequency_cm-1": 898, "symmetry": "Bu (⊥ b)", "relative_intensity": 89, "raman_active": false, "kinetic_energy": "O 61%, Si 39%", "motion": "stretches Si–O antisymmetrically"}, {"frequency_cm-1": 906, "symmetry": "Bg", "relative_intensity": null, "raman_active": true, "kinetic_energy": "O 68%, Si 32%", "motion": "stretches Si–O antisymmetrically"}, {"frequency_cm-1": 907, "symmetry": "Bu (⊥ b)", "relative_intensity": 50, "raman_active": false, "kinetic_energy": "O 58%, Si 42%", "motion": "stretches Si–O antisymmetrically"}, {"frequency_cm-1": 908, "symmetry": "Ag", "relative_intensity": null, "raman_active": true, "kinetic_energy": "O 64%, Si 36%", "motion": "stretches Si–O antisymmetrically"}, {"frequency_cm-1": 909, "symmetry": "Au (∥ b)", "relative_intensity": 53, "raman_active": false, "kinetic_energy": "O 58%, Si 42%", "motion": "stretches Si–O antisymmetrically"}, {"frequency_cm-1": 914, "symmetry": "Au (∥ b)", "relative_intensity": 100, "raman_active": false, "kinetic_energy": "O 62%, Si 38%", "motion": "stretches Si–O antisymmetrically"}, {"frequency_cm-1": 930, "symmetry": "Ag", "relative_intensity": null, "raman_active": true, "kinetic_energy": "O 62%, Si 38%", "motion": "stretches Si–O antisymmetrically"}, {"frequency_cm-1": 935, "symmetry": "Bg", "relative_intensity": null, "raman_active": true, "kinetic_energy": "O 62%, Si 38%", "motion": "stretches Si–O antisymmetrically"}, {"frequency_cm-1": 937, "symmetry": "Bu (⊥ b)", "relative_intensity": 7, "raman_active": false, "kinetic_energy": "O 63%, Si 37%", "motion": "stretches Si–O antisymmetrically"}, {"frequency_cm-1": 941, "symmetry": "Ag", "relative_intensity": null, "raman_active": true, "kinetic_energy": "O 61%, Si 39%", "motion": "stretches Si–O antisymmetrically"}, {"frequency_cm-1": 945, "symmetry": "Au (∥ b)", "relative_intensity": 0, "raman_active": false, "kinetic_energy": "O 62%, Si 38%", "motion": "stretches Si–O antisymmetrically"}, {"frequency_cm-1": 946, "symmetry": "Ag", "relative_intensity": null, "raman_active": true, "kinetic_energy": "O 75%, Si 25%", "motion": "stretches Si–O"}, {"frequency_cm-1": 956, "symmetry": "Bu (⊥ b)", "relative_intensity": 99, "raman_active": false, "kinetic_energy": "O 62%, Si 38%", "motion": "stretches Si–O antisymmetrically"}, {"frequency_cm-1": 957, "symmetry": "Au (∥ b)", "relative_intensity": 5, "raman_active": false, "kinetic_energy": "O 70%, Si 30%", "motion": "stretches Si–O"}, {"frequency_cm-1": 967, "symmetry": "Bg", "relative_intensity": null, "raman_active": true, "kinetic_energy": "O 63%, Si 36%", "motion": "stretches Si–O antisymmetrically"}, {"frequency_cm-1": 980, "symmetry": "Au (∥ b)", "relative_intensity": 0, "raman_active": false, "kinetic_energy": "O 62%, Si 37%", "motion": "stretches Si–O antisymmetrically"}, {"frequency_cm-1": 984, "symmetry": "Bg", "relative_intensity": null, "raman_active": true, "kinetic_energy": "O 62%, Si 38%", "motion": "stretches Si–O antisymmetrically"}, {"frequency_cm-1": 1019, "symmetry": "Ag", "relative_intensity": null, "raman_active": true, "kinetic_energy": "O 60%, Si 39%", "motion": "stretches Si–O antisymmetrically"}, {"frequency_cm-1": 1030, "symmetry": "Bu (⊥ b)", "relative_intensity": 37, "raman_active": false, "kinetic_energy": "O 83%, Si 17%", "motion": "stretches Si–O antisymmetrically"}, {"frequency_cm-1": 1042, "symmetry": "Bg", "relative_intensity": null, "raman_active": true, "kinetic_energy": "O 80%, Si 20%", "motion": "stretches Si–O antisymmetrically"}]}, "ground_state": {"method": "r²SCAN", "program": "dft", "energy_above_hull_meV_per_atom": 2, "magnetic_order": "none"}, "notes_on_the_results": {"notes": ["The second strongest line, at 956 cm⁻¹, is 99% as strong as the strongest, so a small error could make them change places.", "The Born charges, as means over directions and each element's atoms, are 3.65 for Lu, 3.40 for Si and −2.09 for O. A line's dipole needn't follow from the mean Born charges, since their principal values run from −3.10 to −1.15 for O."]}, "run_times": {"this_property": ["r²SCAN DFPT Γ-point phonons, permittivity and Born charges with their ground state (54 atoms, 18 k-points, further k-points of its own for the field's response): 4.0 min on 16 vCPUs (AMD EPYC)."]}}